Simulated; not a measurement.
{"reaction": "In(CH3)3 + AlCl3 → In(CH3)2Cl + Al(CH3)Cl2", "what": "Exchange of ligands in the gas: CH3 on In changes places with Cl on the Al of AlCl3.", "about": "One reaction of two uncharged molecules in the gas. The first is a precursor for atomic layer or chemical vapour deposition, a fragment of one or the product of its earlier exchanges, and the other a co-reactant, etchant, by-product or radical that it may meet. Such reactions run where doses overlap, and are only analogues of those on a surface. The reaction was listed by rule, so the same pair may react faster in another way, and its molecules may never have been made. Each is taken as a monomer, though some, such as BH3 and many of Al's, dimerise. Formulas show which atoms are joined, and no multiple bonds.", "method": {"program": "PySCF 2.15.1, in Gaussian basis sets with density fitting. Elements beyond Kr have scalar-relativistic core potentials, and lighter ones no relativity.", "search": "The learned potential OrbMol-v2 searched each molecule's shapes, conformers and spins. It sought the path from random guesses with the bonds half made, and by drawing the free molecules together, and followed each saddle down on both sides. Isomers of one complex are taken to interconvert freely.", "structures": "The lowest few forms of each molecule and the lowest path's saddles were relaxed in ωB97X-D3(BJ), in def2-TZVP with def2-SVP on C and H. So were that path's intermediates, and the reactants' complex and the deepest one where the potential binds them by over 34 kJ/mol, in one whole spin. That functional also gave the harmonic vibrations (by finite differences), the dipoles, the Mayer bond orders and the Hirshfeld charges, whose free atoms are spherical, spin-restricted Hartree–Fock ones.", "energies": "Single points on those structures in def2-TZVPD, with no counterpoise correction. ωB97M-V is the main method, and each molecule has the spin that is lowest in it. Open shells are unrestricted, and so is a singlet saddle, pair's complex or molecule with a partly filled d shell, where ωB97X-D3(BJ) finds that lower. Those states were tested for stability only in that functional, from which the others start. The d⁰ molecules of Cr, Ru and Os were tested too, unless a doubt says otherwise, but are taken as open shells only where all four functionals prefer that by 8 kJ/mol or more, since exact exchange favours it. Other singlet molecules are restricted and untested. r²SCAN has no exact exchange, and usually puts barriers too low. Spin–orbit coupling is left out, but for the levels of free O, OH and halogen atoms, which are from separate first-order PBE0 runs in our DFT code.", "CCSD(T)": "On restricted Hartree–Fock orbitals with a frozen core, in def2-TZVPP, plus MP2's change on going to def2-QZVPP. It isn't extrapolated to a complete basis. Transition metals' outer s and p shells, and the d shells of Ga to Br and In to I, are correlated in these valence bases with no counterpoise correction, which overbinds their saddles and complexes (by up to 26 kJ/mol, or 39%, in a few tests in MP2).", "thermal_terms": "Ideal gases at 1 bar, of rigid rotors with unscaled harmonic vibrations, each in one conformer. The entropy of modes under about 100 cm⁻¹ is damped by Grimme's formula. All the methods share these terms.", "rates": "Transition-state theory from the free reactants over each saddle, with Eckart's tunnelling. That is in series with their meeting, as hard spheres 5 Å across, and with the products' parting, by detailed balance with such a meeting (or for a single product, with its falling apart at kT/h). They're forward rates, in the limit of high pressure, with any complex in a steady state. An error of 10 kJ/mol changes one eightfold at 300 °C. The shared entropies' error can be tenfold too, and isn't in the spread."}, "known_errors": ["Against measurements on small molecules, ωB97M-V missed three of our five marks. Its reaction enthalpies are off by 7 kJ/mol on average (8%) in 27 cases with no transition metal, which passed, and by 20 (24%) in 14 with one, which missed. Its 16 rates of abstraction are off threefold on average, which passed. Its 12 other rates are off twentyfold, and their changes between like cases by 106%, which missed. The worst are its only two of transition metals: Ti(NMe2)4 with NH3 is ten million times too slow, for no known reason, and Fe(CO)4 with H2, which changes spin, 20,000 times too fast. Its 20 activation energies are off by 7 kJ/mol (42%), which missed. In that order CCSD(T), which lacks that Ti case, is off by 6%, 16%, elevenfold, eightfold and 21%. Four more cases have no calculated rate. Nearly all the rates are of silanes and germanes, and none is of Mo, W, Ru, Rh or Ir, nor of an exchange between centres, a silylation, an addition to an oxo or a transfer of O.", "In 47 random cases with a rate, most of them small, a separate search from other random starts gave one over ten times higher in 1 (2%), by 300,000 times, and over ten times lower in 2.", "DFT refines only the potential's lowest saddle for a stage, unless that fails. "], "molecules": {"In(CH3)3": {"spin": "singlet", "reacting_bonds": ["In–C 2.15 Å, order 1.03"], "charges_e": ["In +0.60"], "dipole_D": 0.01, "symmetry_number": 6}, "AlCl3": {"spin": "singlet", "reacting_bonds": ["Al–Cl 2.07 Å, order 1.27"], "charges_e": ["Al +0.54"], "dipole_D": 0.0, "symmetry_number": 6}, "In(CH3)2Cl": {"spin": "singlet", "reacting_bonds": ["In–Cl 2.36 Å, order 0.92"], "charges_e": ["In +0.62"], "dipole_D": 3.84, "symmetry_number": 2}, "Al(CH3)Cl2": {"spin": "singlet", "reacting_bonds": ["Al–C 1.93 Å, order 1.13"], "charges_e": ["Al +0.56"], "dipole_D": 2.13, "symmetry_number": 2}}, "reaction_enthalpy_at_298_K_kJ_mol": {"ωB97M-V": -25.5, "PW6B95-D3(BJ)": -28.4, "PBE0-D3(BJ)": -28.5, "r²SCAN-D4": -28.4, "CCSD(T)": -19.7, "range": "8.8 kJ/mol, 34% of their mean size", "signs": "agree"}, "of_which_zero_point_kJ_mol": 2.2, "reaction_entropy_at_298_K_J_mol_K": 7.2, "ωB97M-V_reaction_free_energy_at_1_bar_kJ_mol": {"100 °C": -28.2, "200 °C": -28.9, "300 °C": -29.5, "400 °C": -30.2}, "paths": [{"whole_spin": "singlet", "tries": 64, "path": "The lowest found. A lower one may exist.", "stages": [{"no_barrier": "On the potential the free reactants can fall together into the products' complex with no barrier. ωB97X-D3(BJ) single points at 25 places on that approach, from +2 to -161 kJ/mol over those molecules in their lowest spins, show none over 4 kJ/mol, though one between two of them wouldn't show, and that functional and basis tend to bind more than ωB97M-V does."}], "lowest_complexes_found": [{"what": "the products' complex", "enthalpy_over_the_free_reactants_at_298_K_kJ_mol": {"ωB97M-V": -165.0, "PW6B95-D3(BJ)": -167.7, "PBE0-D3(BJ)": -169.6, "r²SCAN-D4": -170.8, "range": "5.8 kJ/mol, 3% of their mean size", "signs": "agree"}, "entropy_at_298_K_J_mol_K": -169.8, "parting": ["In–C 4.54 Å, order 0.00", "Al–Cl 2.25 Å, order 0.74"], "forming": ["In–Cl 2.59 Å, order 0.41", "Al–C 1.93 Å, order 1.13"], "other_bonds_between_the_two": ["In–Cl 2.59 Å, order 0.41"], "charge_on_the_first_reactants_atoms_e": 0.14}]}], "rates": {"no_saddle": "The methods enter only by the reaction's free energy, so their agreement says nothing of the rate's error.", "°C": [100, 200, 300, 400], "log10_rate_constant_cm3_per_molecule_and_s": {"hard spheres": [-9.6, -9.5, -9.5, -9.5]}, "ωB97M-V_log10_chance_per_collision": [0.0, 0.0, 0.0, 0.0], "ωB97M-V_limited_at_300_°C_by": "the reactants' meeting, so this is only a ceiling, and the need to line up can make the real rate far lower"}, "doubts": ["Some of these results are doubtful; see the notes after them."], "notes_on_the_results": {"doubts": ["At 100 °C and 1 bar a complex's free energy in ωB97M-V is 73 kJ/mol under both the free reactants' and the products'. So once collisions have cooled it the pair can be held there, and the products may come far more slowly than this rate, which counts only free reactants."]}, "run_times": ["search over shapes, conformers and spins, with the learned potential OrbMol-v2, 4 runs (4 to 13 atoms): 13 to 24 s each on 4 vCPUs (AMD EPYC).", "ωB97X-D3(BJ) relaxations and vibrations, and single points in four functionals, in PySCF, 4 runs (4 to 13 atoms): 68 to 356 s each on 4 vCPUs (AMD EPYC).", "search for a reaction's path, with the learned potential OrbMol-v2 (17 atoms): 449 s on 16 vCPUs (AMD EPYC).", "ωB97X-D3(BJ) single points along a path, in PySCF (17 atoms): 498 s on 8 vCPUs (AMD EPYC).", "ωB97X-D3(BJ) relaxation of a complex, its vibrations, and single points in four functionals, in PySCF (17 atoms): 1,797 s on 8 vCPUs (AMD EPYC).", "CCSD(T) in a triple-zeta basis, and MP2 in that and a quadruple-zeta one, in PySCF, 3 runs (7 to 13 atoms): 114 to 517 s each on 8 vCPUs (AMD EPYC).", "CCSD(T) in a triple-zeta basis, and MP2 in that and a quadruple-zeta one, in PySCF (4 atoms): 81 s on 4 vCPUs (AMD EPYC)."]}